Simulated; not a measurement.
{"material": "amorphous As₄₆S₅₄", "family": "chalcogenide glasses", "design": {"Ge": 0, "As": 46, "Sb": 0, "Si": 0, "Ga": 0, "chalcogens": {"S": 100}}, "nominal_atomic_percent": {"As": 46, "S": 54.0}, "method": "One small cell of this glass, which a learned potential quenched from the melt. r²SCAN-D3 in the DFT code relaxed the atoms without spin, in a cell whose volume the potential had set, and HSE06 was run on the result. A gap lies between a cell's highest filled and lowest empty levels at Γ. The gap without tail states leaves about four orbitals per hundred atoms out of each band. The formation energy is from the elements' crystals, with no correction. The quench is many orders of magnitude faster than any real melt's, and the glass has no hydrogen or pores, so a deposited film may be denser or lighter. This composition may crystallise or unmix when it is really melted. In tests r²SCAN-D3 lowered the potential's resting cells by 20 to 75 meV/atom, so the potential's structures are approximate.", "check_against_measurements": "None of these values has been checked against measurements.", "atoms_in_the_cell": {"As": 36, "S": 42}, "shows_crystalline_order": false, "formation_energy_ev_per_atom": -0.049, "r2scan_gap_ev": 1.421, "r2scan_gap_without_tail_states_ev": 1.954, "hse06_gap_ev": 1.927, "hse06_gap_without_tail_states_ev": 2.516, "relaxation": {"converged": true, "steps": 30, "energy_change_ev": -2.087, "largest_force_left_ev_per_angstrom": 0.049}, "structure_from_the_learned_potential": {"cubic_cell_side_angstrom": 12.931, "positions_angstrom": {"As": [[4.375, 5.113, 3.954], [8.203, 6.718, 5.754], [8.073, 1.022, 10.275], [9.502, 7.439, 1.706], [8.138, 1.203, 5.519], [3.128, 1.481, 0.051], [1.784, 2.915, 3.494], [5.337, 10.913, 3.226], [0.667, 4.674, 2.016], [8.361, 10.054, 4.647], [11.212, 6.869, 12.796], [2.264, 11.247, 6.128], [9.503, 3.383, 12.095], [7.782, 4.513, 4.631], [0.328, 6.274, 10.088], [6.4, 6.825, 11.925], [9.1, 0.908, 12.612], [0.307, 6.493, 7.568], [3.067, 6.224, 12.284], [0.011, 10.845, 3.885], [3.804, 3.98, 7.556], [6.589, 9.913, 0.196], [9.688, 4.327, 2.907], [12.495, 3.908, 9.764], [2.594, 12.575, 1.676], [12.748, 9.673, 12.457], [4.676, 11.608, 11.229], [11.271, 9.412, 6.716], [10.642, 1.042, 3.583], [5.604, 1.58, 7.889], [1.619, 6.6, 3.347], [1.838, 2.933, 10.283], [2.117, 2.077, 7.964], [1.452, 11.003, 9.577], [7.244, 7.654, 8.997], [11.453, 0.291, 9.983]], "S": [[10.636, 6.316, 3.352], [0.95, 1.067, 2.349], [4.898, 2.722, 6.023], [8.996, 9.733, 6.798], [1.848, 9.694, 7.75], [1.769, 4.468, 0.061], [7.945, 6.053, 10.444], [5.274, 3.394, 9.192], [11.104, 7.233, 7.393], [11.572, 9.109, 4.479], [3.703, 6.746, 2.486], [12.14, 11.146, 9.412], [11.641, 3.572, 12.385], [3.877, 3.239, 2.734], [2.438, 5.356, 5.127], [7.158, 8.11, 4.299], [9.192, 2.963, 9.865], [4.342, 10.253, 0.097], [5.319, 7.842, 10.154], [11.055, 12.834, 12.214], [2.02, 9.886, 4.331], [2.548, 5.887, 10.024], [4.277, 0.003, 3.174], [0.102, 7.834, 0.834], [11.398, 3.119, 4.057], [6.894, 11.116, 11.228], [12.859, 4.269, 7.422], [8.597, 3.316, 6.333], [6.479, 6.421, 7.212], [7.067, 11.428, 1.808], [1.457, 9.179, 10.958], [10.869, 8.718, 11.553], [8.428, 1.446, 3.26], [8.101, 5.804, 1.27], [9.433, 12.582, 9.157], [6.517, 11.301, 5.14], [0.192, 12.111, 5.784], [3.663, 0.455, 8.375], [5.064, 0.721, 12.137], [4.993, 5.051, 12.213], [1.493, 0.992, 11.41], [10.204, 0.306, 5.694]]}}, "structure_relaxed_by_dft": {"cubic_cell_side_angstrom": 12.931, "positions_angstrom": {"As": [[4.915, 5.544, 3.769], [8.283, 6.53, 5.571], [7.824, 1.699, 10.411], [8.619, 7.041, 1.858], [8.5, 1.269, 6.154], [3.634, 1.481, 0.056], [2.194, 3.386, 3.764], [5.33, 10.856, 3.202], [0.945, 5.01, 2.24], [8.458, 10.1, 4.479], [11.528, 6.74, 12.297], [2.306, 11.371, 6.196], [9.734, 3.584, 12.414], [7.793, 4.231, 4.652], [12.851, 5.892, 10.232], [5.76, 7.223, 11.234], [8.704, 1.255, 12.773], [0.286, 6.356, 7.657], [2.968, 6.251, 12.447], [0.501, 10.401, 3.677], [3.733, 3.656, 7.435], [6.447, 9.434, 0.407], [9.559, 3.926, 2.844], [12.465, 3.397, 10.232], [2.809, 12.915, 1.893], [12.368, 9.853, 12.286], [4.705, 11.186, 11.337], [11.403, 9.243, 6.456], [10.812, 0.946, 4.002], [5.527, 1.21, 7.994], [2.183, 7.05, 3.112], [1.966, 2.883, 10.505], [2.039, 1.926, 8.18], [0.954, 11.442, 9.54], [6.838, 7.982, 8.423], [10.975, 0.362, 10.144]], "S": [[10.445, 6.027, 2.771], [1.389, 1.544, 2.642], [4.779, 2.17, 6.068], [9.133, 9.71, 6.587], [1.557, 10.031, 7.886], [2.014, 4.411, 0.358], [7.638, 6.665, 10.129], [5.31, 3.201, 9.018], [11.126, 7.056, 6.994], [11.671, 9.044, 4.193], [4.222, 6.957, 2.106], [11.588, 11.201, 9.507], [11.953, 3.117, 12.427], [4.278, 3.515, 2.915], [3.045, 6.133, 5.0], [7.504, 7.932, 3.869], [9.197, 3.49, 10.186], [4.221, 9.927, 0.278], [4.751, 7.91, 9.277], [10.339, 12.786, 12.286], [2.327, 9.571, 4.775], [2.1, 6.197, 10.286], [4.592, 0.09, 3.297], [0.088, 7.973, 0.535], [11.361, 3.156, 4.009], [6.879, 10.454, 11.342], [0.138, 4.296, 7.193], [8.949, 3.49, 6.448], [6.404, 6.422, 6.799], [7.138, 11.099, 1.835], [1.341, 9.771, 11.046], [10.798, 8.593, 11.226], [8.531, 1.113, 3.835], [7.218, 5.439, 1.613], [8.904, 0.15, 9.225], [6.489, 10.968, 5.198], [0.36, 12.053, 5.211], [3.551, 0.307, 8.673], [5.352, 0.234, 12.204], [4.832, 5.21, 11.662], [1.823, 0.97, 11.73], [10.638, 0.532, 6.253]]}}, "run_times": ["a learned potential's quench at 0.5 K/ps in LAMMPS, 4 melts to a run, 4 runs (400 atoms): 5,099 to 9,292 s each on 4 vCPUs (AMD EPYC, Intel Xeon).", "a learned potential's quench of 6 small cells in LAMMPS (78 atoms): 336 s on 4 vCPUs (AMD EPYC).", "r²SCAN-D3 relaxation, 6 runs (78 to 79 atoms): 107 to 542 s each on 16 vCPUs (AMD EPYC).", "r²SCAN-D3 single point, 6 runs (78 to 79 atoms): 10 to 16 s each on 16 vCPUs (AMD EPYC).", "HSE06 single point, 6 runs (78 to 79 atoms): 18 to 38 s each on 16 vCPUs (AMD EPYC, Intel Xeon)."]}